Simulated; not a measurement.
{"material": "Fd-3m PrPt₂(100) on P4/nmm WO₃(001)", "family": "metals on semiconductors and insulators", "design": {"substrate": "WO3", "film": "PrPt2", "fit": 1}, "method": "One abrupt interface between two stoichiometric slabs in vacuum, at 0 K, with the film strained to the substrate. Indices are on the axes of each space group's standard setting. Each crystal was relaxed beforehand in r²SCAN+rVV10 in VASP. The learned potential PET-MAD ranked its faces and endings, and with D3 chose the arrangement, and but for magnetic metals and some other magnets set the film's thinning and inner displacements and each slab's far face, which DFT holds as they are. r²SCAN+rVV10 in our DFT code (PAW, 480 eV, dipole correction) relaxed up to 6 Å on each side of the interface, and the same atoms of each slab alone, for up to three pairs of endings. The values are those of the pair with the highest work of separation less the cost of its two cuts, which is the potential's less what the bare slabs gain in DFT. Band edges are those of the unstrained bulk crystals in HSE06, plus any spin–orbit shift from r²SCAN in VASP, lined up by the atoms' potentials in each slab's middle, and followed to the interface along any field there.", "check_against_measurements": {"summary": "The barriers were compared with published measurements on 249 pairs, whatever face was measured and with a pair's two barriers related by its measured gap, and were 0.45 eV off for electrons and 0.53 for holes (root mean square), with the largest misses on wide gaps. Their differences between two substrates under one metal beat predicting none, though for electrons only narrowly without the gaps of over 5 eV, but those between two metals on one substrate didn't: they were 0.44 eV off against 0.38, though 70% of those measured at 0.2 eV or more had the right sign. The works were compared with those of 62 pairs, mostly from liquid drops on ceramics or glass and then raised by 28% (the median by which the solid metals' calculated surface energies exceed their liquids' measured surface tensions), and were 0.76 J/m² too high on average, most of all on nitrides, SiC and diamond, and their differences were worse than predicting none (1.04 against 0.54 J/m²). The dipole is unchecked. Where two metals' barriers were calculated to differ by 0.65 eV or more, the measured difference was typically a third of that, so a ranking of metals is the calculation's, and may not hold in real contacts. The 25 electron barriers that were calculated at 0.6 eV or less, with 1.5 eV or more for holes, were 0.5 eV too low on average. About a fifth of the library was added after this comparison: most of its magnets, ordered alloys and semimetals, every crystal of over 24 atoms, and those with Pr, Nd or a noble gas. Eleven electron barriers with those metals, seven of them Cr's, were then 0.77 eV off, or 0.43 without Cr on BN, which was 2.2 eV too low. Three more were stopped unfinished.", "properties": {"electron barrier": {"bar": "missed, with an error in a change of substrate of 0.63 eV, against a bar of 0.40 and 1.31 for predicting no change", "least_change_taken_as_resolved": "0.65 eV"}, "hole barrier": {"bar": "missed, with an error in a change of substrate of 0.80 eV, against a bar of 0.40 and 1.71 for predicting no change", "least_change_taken_as_resolved": "0.8 eV"}}, "failed": {"a barrier's change between two metals on one substrate": "an error of 0.44 eV, against a bar of 0.40 and 0.38 for predicting no change", "work of separation": "an error in a change of 1.04 J/m², against a bar of 0.45 and 0.54 for predicting no change"}}, "known_limit": "Against measurements of liquid metals on crystals with a gap, this method's works of separation did worse than predicting no change. They are those of ideal, clean faces, and can be many times the measured ones, above all on diamond, SiC and nitrides.", "warnings": ["The 4f electrons of Pr are held in the core, as for a trivalent atom, by pslibrary's PAW files with an added f projector that was set by agreement with VASP.", "Nothing tests how far the two crystals would react in time, or whether this interface could be grown. Other faces, endings or oxygen contents can give very different values."], "caution": "Some of these results are doubtful; see the notes after them.", "substrate": {"formula": "WO3", "space_group": "P4/nmm", "lattice_lengths_A": [5.302, 5.302, 3.92], "face": "(001)", "cells_in_the_ending": 1, "outer_planes_before_relaxing": "O, WO₄ at 2.0 Å, W at 2.3 Å (the cut goes through a plane of O₂, and leaves it partly filled, with O)", "on_the_relaxed_bare_face": "each element's outermost atom lies at a depth of 0.0 Å for O and 1.7 Å for W", "hse06_gap_eV": 1.66, "r2scan_rvv10_gap_without_spin_orbit_coupling_eV": 0.94, "spin_orbit_coupling_included": true, "bare_ionisation_energy_eV": 8.54, "bare_electron_affinity_eV": 6.88}, "film": {"formula": "PrPt2", "space_group": "Fd-3m", "lattice_lengths_A": [7.769, 7.769, 7.769], "face": "(100)", "cells_in_the_ending": 1, "outer_planes_before_relaxing": "Pr, Pt₂ at 1.0 Å, Pr at 1.9 Å, Pt₂ at 2.9 Å", "on_the_relaxed_bare_face": "each element's outermost atom lies at a depth of 0.0 Å for Pr and 0.9 Å for Pt", "note": "The lattice lengths are the unstrained crystal's, and the bare levels the strained film's.", "bare_work_function_eV": 2.79}, "fit": "1 cell of PrPt₂(100) on 1 of WO₃(001), with [01-1] along [100], in 28.1 Å² and 66 atoms; the film is strained by −3.5% and −3.5% in the plane and +4.6% along its normal", "values": {"electron_barrier_eV": -0.75, "hole_barrier_eV": 2.41, "work_of_separation_J_per_m2": 2.65, "shortest_distance_across_A": 2.36, "interface_dipole_eV": -3.34}, "standard_errors": {"electron_barrier_eV": 0.75, "hole_barrier_eV": 0.75, "interface_dipole_eV": 0.75}, "definitions": {"electron_barrier_eV": "The substrate's conduction edge less the Fermi level.", "hole_barrier_eV": "The Fermi level less the substrate's valence edge.", "work_of_separation_J_per_m2": "The energy to part the interface into two relaxed slabs, with the film still strained.", "shortest_distance_across_A": "The shortest distance between an atom of the substrate and one of the film.", "interface_dipole_eV": "How far joining raises the film's levels against the substrate's, from where a common vacuum level puts them.", "standard_errors": "Rough allowances for tied endings, a field in a slab, charge in r²SCAN's bands or a semimetal's gap on the k-mesh. They aren't statistical, and leave out the method's own error."}, "search": ["the learned potential PET-MAD, with D3's dispersion, relaxed 30 placings of 3 pairs of endings, and has a work of separation of 2.94 J/m² for this one", "WO₃ ends, before relaxing and in one cell of its face, in O, WO₄ at 2.0 Å, W at 2.3 Å (the cut goes through a plane of O₂, and leaves it partly filled, with O)", "PrPt₂ ends, before relaxing and in one cell of its face, in Pr, Pt₂ at 1.0 Å, Pr at 1.9 Å, Pt₂ at 2.9 Å", "the potential has no spin, and was given La in place of Pr"], "other_endings": ["in the same DFT with PrPt₂ ending in Pt, Pr at 1.0 Å, Pt₂ at 1.9 Å, Pr at 2.9 Å (the cut goes through a plane of Pt₂, and leaves it partly filled, with Pt), which ranks 0.65 J/m² behind: electron barrier −0.56 eV, hole barrier 2.22 eV, dipole −2.71 eV and work of separation 2.12 J/m², with a bare work function of 3.61 eV for PrPt₂ and Pr–O nearest across (its joined cell's furthest atom, of Pr, moved 3.21 Å; less sure, for charge in r²SCAN's own bands, a negative barrier, a rearranged joined cell and the start of a reaction or of mixing)", "in the same DFT with PrPt₂ ending in Pt₂, Pr at 1.0 Å, Pt₂ at 1.9 Å, Pr at 2.9 Å, which ranks 0.83 J/m² behind: electron barrier −0.83 eV, hole barrier 2.49 eV, dipole −1.82 eV and work of separation 1.89 J/m², with a bare work function of 4.23 eV for PrPt₂ and Pr–O nearest across (its joined cell's furthest atom, of Pr, moved 1.53 Å; less sure, for charge in r²SCAN's own bands, a negative barrier, a rearranged joined cell and the start of a reaction or of mixing)"], "bonding": "shortest distance across 2.36 Å (Pr–O, the film's atom first); contacts within 1.17 times their covalent radii and 0.7 Å of both atoms' shortest: Pr–O 24.9 per nm² at 2.36–2.74 Å, Pr–W 3.6 per nm² at 3.20 Å", "structure": {"cell_A": [[5.302, 0.0, 0.0], [0.0, 5.302, 0.0], [0.0, 0.0, 50.4]], "symbols": "O W O O O O W O O W O O O O W O O W O O O O W O O W O O O O W O O W O O O O W O O W O O O O W O Pt Pt Pr Pt Pt Pr Pt Pt Pr Pt Pt Pr Pt Pt Pr Pt Pt Pr", "substrate_atoms": 48, "positions_from_the_learned_potential_A": [[5.3, 2.65, 7.58], [0.01, 2.65, 9.26], [3.95, 1.3, 9.54], [1.35, 1.3, 9.54], [1.35, 4.01, 9.53], [3.94, 4.0, 9.53], [2.66, 0.0, 9.95], [5.3, 2.66, 11.58], [2.65, 5.3, 11.67], [0.0, 2.65, 13.34], [3.98, 1.33, 13.6], [1.33, 1.33, 13.6], [1.33, 3.98, 13.6], [3.98, 3.98, 13.6], [2.65, 0.0, 13.85], [0.0, 2.65, 15.51], [2.65, 0.0, 15.61], [0.0, 2.65, 17.26], [3.98, 1.33, 17.52], [1.33, 1.33, 17.52], [1.33, 3.98, 17.52], [3.98, 3.98, 17.52], [2.65, 0.0, 17.77], [0.0, 2.65, 19.43], [2.65, 0.0, 19.53], [0.0, 2.65, 21.18], [3.98, 1.33, 21.44], [1.33, 1.33, 21.44], [1.33, 3.98, 21.44], [3.98, 3.98, 21.44], [2.65, 0.0, 21.69], [0.0, 2.65, 23.35], [2.65, 0.0, 23.45], [0.0, 2.65, 25.1], [3.98, 1.33, 25.36], [1.33, 1.33, 25.36], [1.33, 3.98, 25.36], [3.98, 3.98, 25.36], [2.65, 0.0, 25.48], [5.28, 2.65, 27.25], [2.67, 0.0, 27.41], [0.0, 2.65, 28.96], [4.06, 1.31, 29.44], [1.29, 1.35, 29.42], [1.26, 3.99, 29.4], [4.03, 3.97, 29.42], [2.67, 0.0, 29.3], [2.6, 5.29, 31.26], [0.31, 1.28, 42.82], [0.31, 3.98, 42.81], [2.96, 5.28, 42.63], [1.66, 2.62, 40.87], [4.28, 2.62, 40.86], [0.31, 5.27, 40.07], [2.97, 3.94, 38.88], [2.96, 1.28, 38.88], [0.32, 2.62, 37.89], [4.29, 5.27, 36.87], [1.64, 5.28, 36.87], [2.98, 2.61, 35.83], [0.28, 1.25, 34.81], [0.3, 3.92, 34.88], [2.91, 5.27, 33.6], [1.89, 2.62, 33.04], [4.5, 2.65, 32.74], [0.1, 0.0, 31.21]], "relaxed_positions_A": [[5.3, 2.65, 7.58], [0.01, 2.65, 9.26], [3.95, 1.3, 9.54], [1.35, 1.3, 9.54], [1.35, 4.01, 9.53], [3.94, 4.0, 9.53], [2.66, 0.0, 9.95], [5.3, 2.66, 11.58], [2.65, 5.3, 11.67], [0.0, 2.65, 13.34], [3.98, 1.33, 13.6], [1.33, 1.33, 13.6], [1.33, 3.98, 13.6], [3.98, 3.98, 13.6], [2.65, 0.0, 13.85], [0.0, 2.65, 15.51], [2.65, 0.0, 15.61], [0.0, 2.65, 17.26], [3.98, 1.33, 17.52], [1.33, 1.33, 17.52], [1.33, 3.98, 17.52], [3.98, 3.98, 17.52], [2.65, 0.0, 17.77], [0.0, 2.65, 19.43], [2.65, 0.0, 19.53], [0.0, 2.65, 21.18], [3.98, 1.33, 21.44], [1.33, 1.33, 21.44], [1.33, 3.98, 21.44], [3.98, 3.98, 21.44], [2.65, 0.0, 21.69], [0.0, 2.65, 23.35], [2.65, 0.0, 23.45], [0.0, 2.65, 25.1], [3.98, 1.33, 25.36], [1.33, 1.33, 25.36], [1.33, 3.98, 25.36], [3.98, 3.98, 25.36], [2.65, 0.0, 25.52], [5.31, 2.65, 27.27], [2.65, 0.0, 27.4], [0.03, 2.65, 29.0], [4.09, 1.28, 29.36], [1.34, 1.37, 29.42], [1.28, 4.0, 29.38], [4.02, 3.95, 29.38], [2.69, -0.0, 29.31], [2.67, 5.29, 31.23], [0.36, 1.26, 42.62], [0.36, 3.97, 42.61], [3.0, 5.26, 42.43], [1.7, 2.6, 40.67], [4.33, 2.6, 40.66], [0.36, 5.25, 39.87], [3.01, 3.93, 38.68], [3.01, 1.27, 38.68], [0.36, 2.6, 37.69], [4.37, 5.26, 36.71], [1.71, 5.26, 36.66], [3.03, 2.59, 35.68], [0.32, 1.22, 34.61], [0.32, 3.88, 34.72], [2.98, 5.25, 33.57], [2.02, 2.6, 32.89], [4.64, 2.65, 32.51], [0.11, 0.0, 31.2]], "largest_force_eV_per_A": 0.036}, "notes_on_the_results": {"warnings": ["Alone, the slab of WO₃ carries a field, by which its bare levels were moved 0.13 eV.", "WO₃'s bare levels, and so the dipole, are those of its partly filled plane, and may be far from a real surface's. So may the line-up, where the crystals hardly bond.", "The Fermi level has reached r²SCAN's own conduction band, whose carriers hold it back, so the barriers are less sure. The edges are read just behind the relaxed atoms.", "A negative barrier's size isn't reliable, since the edges were corrected after the charge had settled, and the k-mesh misses the band's extremum. It means that there is little or no barrier, and that the other is about the gap."]}, "run_times": ["structure search with the learned potential PET-MAD and D3 (66 atoms): 251 s on 16 vCPUs (AMD EPYC).", "r²SCAN+rVV10 potentials and edges of a bulk crystal in our DFT code (8 atoms): 8 s on 16 vCPUs (Intel Xeon).", "HSE06 band edges of a bulk crystal in our DFT code (8 atoms): 5 s on 16 vCPUs (AMD EPYC).", "r²SCAN+rVV10 relaxation of a slab in our DFT code, 7 runs (18 to 66 atoms): 96 to 476 s each on 16 vCPUs (AMD EPYC, Intel Xeon).", "r²SCAN+rVV10 single point of a slab in our DFT code, 7 runs (18 to 66 atoms): 20 to 156 s each on 16 vCPUs (Intel Xeon)."]}